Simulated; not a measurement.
{"formula": "Fr2SnAs2", "space_group": "Ibam", "property": "orbital make-up of the electronic states", "method": {"name": "r²SCAN+rVV10, with Löwdin's projections of the states", "program": "our DFT code", "known_error": "In our tests on 61 crystals, our DFT code and VASP agreed within 0.05 eV on a centre and 1 point on a share nine times in ten, but another choice of orbitals often changes a share by 10 to 60% of itself, and typically moves a centre by 0.1 eV, or by 0.3 for an early metal's d and 0.7 for a metal's p."}, "notes": ["Our DFT code projects the states on free atoms' orbitals, made orthogonal by Löwdin's method, and our own script averages over energy, so counts and shares are approximate.", "A shell's centre is the mean energy of the middle 80% of its filled states, over all its element's atoms, and its marks are the means around their 10% and 90% points. Its count includes its share of the bonds, so a formally empty shell has one too.", "Energies are from the valence-band top, and states are counted down to −17 eV. A shell may have gaps between its marks, so its centre is a mean and needn't be a level. Weight in a distant band can pull a mark far out, and the centre too.", "The shares of the highest filled and the lowest empty state are means over any states that are degenerate with them. Those within 0.3 eV can differ, since a flatter band nearby can outweigh that state.", "The rest of the states lies in shells that aren't named, such as most elements' outer s, or in no orbital, as between the atoms. At the lowest empty state it is so large that the named shells are a poor description. Most metals' empty p shells aren't projected on, so their neighbours' counts and shares take in part of that weight.", "These states are calculated without spin–orbit coupling, which would split Sn 5p.", "The remaining notes are on the crystal's structure and ground state.", "Nearly all the compounds of Fr from which the hull is built are copies of like elements' compounds, so a missing competing phase is likelier than usual."], "caution": "The crystal's structure or ground state is in some doubt; see the notes after the results.", "values": {"filled_shells": {"Sn 5s": {"electrons_per_atom": 1.3, "centre_eV": -7.61, "lower_mark_eV": -11.8, "upper_mark_eV": -5.5}, "Sn 5p": {"electrons_per_atom": 2.3, "centre_eV": null, "lower_mark_eV": null, "upper_mark_eV": -1.5}, "As 4s": {"electrons_per_atom": 1.7, "centre_eV": -9.76, "lower_mark_eV": -11.6, "upper_mark_eV": -5.2}, "As 4p": {"electrons_per_atom": 4.1, "centre_eV": -1.57, "lower_mark_eV": -4.9, "upper_mark_eV": -0.4}}, "shares_within_0.3_eV_of_the_valence_band_top_percent": {"As 4p": 94, "the rest": 5}, "shares_within_0.3_eV_of_the_conduction_band_bottom_percent": {"As 4p": 36, "Sn 5s": 21, "As 4s": 4, "Sn 5p": 2, "the rest": 37}, "shares_of_the_highest_filled_state_percent": {"As 4p": 97, "the rest": 3}, "shares_of_the_lowest_empty_state_percent": {"As 4s": 22, "As 4p": 12, "Sn 5s": 5, "the rest": 61}}, "structure": {"cell": {"a": 7.818, "b": 14.959, "c": 6.962}, "sites": [["Fr", "8j", 0.1598, 0.3515, 0], ["Sn", "4a", 0, 0, 0.25], ["As", "8j", 0.1738, 0.0968, 0]], "relaxed_in": "r²SCAN+rVV10", "starting_structure": "a guess, made by putting other elements into another crystal's structure, with its cell estimated from like compounds, by learned potentials and a fit to DFT's volumes"}, "ground_state": {"method": "r²SCAN+rVV10", "program": "our DFT code", "energy_above_hull_meV_per_atom": 0, "magnetic_order": "none"}, "notes_on_the_results": {"notes": ["Part of Sn 5p lies far down, among the s bands, which pull its lower mark down to −10.5 eV, and can pull its centre too, which comes out at −4.25 eV, so neither is given as a value.", "The remaining notes are on the crystal's structure and ground state.", "At its size, the gap in r²SCAN+rVV10 is typically 20 to 40% too narrow, by our tests, and can be under half the real one."]}, "run_times": {"this_property": ["Our DFT code, r²SCAN+rVV10 single point with density of states (10 atoms, 5×5×5 k-mesh, 9×9×9 k-mesh for the density of states): 40 s on 16 vCPUs (AMD EPYC)."]}}